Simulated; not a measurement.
{"material": "Fm-3m Fe₃Si(111) on I4/m Ga₂Te₅(100)", "family": "metals on semiconductors and insulators", "design": {"substrate": "Ga2Te5", "film": "Fe3Si", "fit": 1}, "method": "One abrupt interface between two stoichiometric slabs in vacuum, at 0 K, with the film strained to the substrate. Indices are on the axes of each space group's standard setting. Each crystal was relaxed beforehand in r²SCAN+rVV10 in VASP. The learned potential PET-MAD ranked its faces and endings, and with D3 chose the arrangement, and but for magnetic metals and some other magnets set the film's thinning and inner displacements and each slab's far face, which DFT holds as they are. r²SCAN+rVV10 in our DFT code (PAW, 480 eV, dipole correction) relaxed up to 6 Å on each side of the interface, and the same atoms of each slab alone, for up to three pairs of endings. The values are those of the pair with the highest work of separation less the cost of its two cuts, which is the potential's less what the bare slabs gain in DFT. Band edges are those of the unstrained bulk crystals in HSE06, plus any spin–orbit shift from r²SCAN in VASP, lined up by the atoms' potentials in each slab's middle, and followed to the interface along any field there.", "check_against_measurements": {"summary": "The barriers were compared with published measurements on 249 pairs, whatever face was measured and with a pair's two barriers related by its measured gap, and were 0.45 eV off for electrons and 0.53 for holes (root mean square), with the largest misses on wide gaps. Their differences between two substrates under one metal beat predicting none, though for electrons only narrowly without the gaps of over 5 eV, but those between two metals on one substrate didn't: they were 0.44 eV off against 0.38, though 70% of those measured at 0.2 eV or more had the right sign. The works were compared with those of 62 pairs, mostly from liquid drops on ceramics or glass and then raised by 28% (the median by which the solid metals' calculated surface energies exceed their liquids' measured surface tensions), and were 0.76 J/m² too high on average, most of all on nitrides, SiC and diamond, and their differences were worse than predicting none (1.04 against 0.54 J/m²). The dipole is unchecked. Where two metals' barriers were calculated to differ by 0.65 eV or more, the measured difference was typically a third of that, so a ranking of metals is the calculation's, and may not hold in real contacts. The 25 electron barriers that were calculated at 0.6 eV or less, with 1.5 eV or more for holes, were 0.5 eV too low on average. About a fifth of the library was added after this comparison: most of its magnets, ordered alloys and semimetals, every crystal of over 24 atoms, and those with Pr, Nd or a noble gas. Eleven electron barriers with those metals, seven of them Cr's, were then 0.77 eV off, or 0.43 without Cr on BN, which was 2.2 eV too low. Three more were stopped unfinished.", "properties": {"electron barrier": {"bar": "missed, with an error in a change of substrate of 0.63 eV, against a bar of 0.40 and 1.31 for predicting no change", "least_change_taken_as_resolved": "0.65 eV"}, "hole barrier": {"bar": "missed, with an error in a change of substrate of 0.80 eV, against a bar of 0.40 and 1.71 for predicting no change", "least_change_taken_as_resolved": "0.8 eV"}}, "failed": {"a barrier's change between two metals on one substrate": "an error of 0.44 eV, against a bar of 0.40 and 0.38 for predicting no change", "work of separation": "an error in a change of 1.04 J/m², against a bar of 0.45 and 0.54 for predicting no change"}}, "known_limit": "Against measurements of liquid metals on crystals with a gap, this method's works of separation did worse than predicting no change. They are those of ideal, clean faces, and can be many times the measured ones, above all on diamond, SiC and nitrides.", "warnings": ["r²SCAN often makes a magnetic metal's moments too large, as it may Fe₃Si's.", "Nothing tests how far the two crystals would react in time, or whether this interface could be grown. Other faces, endings or oxygen contents can give very different values."], "caution": "Some of these results are doubtful; see the notes after them.", "substrate": {"formula": "Ga2Te5", "space_group": "I4/m", "lattice_lengths_A": [8.016, 8.016, 6.861], "face": "(100)", "cells_in_the_ending": 1, "outer_planes_before_relaxing": "Te₂, Ga₂Te at 1.5 Å, Te₂ at 2.9 Å", "on_the_relaxed_bare_face": "each element's outermost atom lies at a depth of 0.0 Å for Te and 1.4 Å for Ga", "hse06_gap_eV": 1.5, "r2scan_rvv10_gap_without_spin_orbit_coupling_eV": 1.18, "spin_orbit_coupling_included": true, "bare_ionisation_energy_eV": 5.89, "bare_electron_affinity_eV": 4.39}, "film": {"formula": "Fe3Si", "space_group": "Fm-3m", "lattice_lengths_A": [5.609, 5.609, 5.609], "face": "(111)", "cells_in_the_ending": 1, "outer_planes_before_relaxing": "Fe, Fe at 0.8 Å, Fe at 1.6 Å, Si at 2.4 Å", "on_the_relaxed_bare_face": "each element's outermost atom lies at a depth of 0.0 Å for Fe and 2.5 Å for Si", "note": "The lattice lengths are the unstrained crystal's, and the bare levels the strained film's.", "bare_work_function_eV": 3.84}, "fit": "4 cells of Fe₃Si(111) on 1 of Ga₂Te₅(100), with [1-21] along [001], in 55.0 Å² and 106 atoms; the film is strained by +1.1% and −0.1% in the plane and −0.5% along its normal", "values": {"electron_barrier_eV": 0.47, "hole_barrier_eV": 1.02, "work_of_separation_J_per_m2": 2.45, "shortest_distance_across_A": 2.4, "interface_dipole_eV": -1.02}, "standard_errors": {}, "definitions": {"electron_barrier_eV": "The substrate's conduction edge less the Fermi level.", "hole_barrier_eV": "The Fermi level less the substrate's valence edge.", "work_of_separation_J_per_m2": "The energy to part the interface into two relaxed slabs, with the film still strained.", "shortest_distance_across_A": "The shortest distance between an atom of the substrate and one of the film.", "interface_dipole_eV": "How far joining raises the film's levels against the substrate's, from where a common vacuum level puts them."}, "search": ["the learned potential PET-MAD, with D3's dispersion, relaxed 30 placings of 3 pairs of endings, and has a work of separation of 3.22 J/m² for this one", "Ga₂Te₅ ends, before relaxing and in one cell of its face, in Te₂, Ga₂Te at 1.5 Å, Te₂ at 2.9 Å", "Fe₃Si ends, before relaxing and in one cell of its face, in Fe, Fe at 0.8 Å, Fe at 1.6 Å, Si at 2.4 Å", "the potential has no spin, and was given Cr in place of Fe", "in the search, magnetic Fe₃Si kept its bulk's structure throughout"], "other_endings": ["in the same DFT with Fe₃Si ending in Fe, Fe at 0.8 Å, Si at 1.6 Å, Fe at 2.4 Å, which ranks 0.53 J/m² behind: electron barrier 1.09 eV, hole barrier 0.41 eV, dipole −1.11 eV and work of separation 2.08 J/m², with a bare work function of 4.38 eV for Fe₃Si and Fe–Te nearest across (its joined cell's furthest atom, of Te, moved 1.74 Å; less sure, for a rearranged joined cell)"], "bonding": "shortest distance across 2.40 Å (Fe–Ga, the film's atom first); contacts within 1.17 times their covalent radii and 0.7 Å of both atoms' shortest: Fe–Ga 10.9 per nm² at 2.40–2.84 Å, Fe–Te 38.2 per nm² at 2.54–3.08 Å", "magnetism": ["bulk Fe₃Si is ferromagnetic, with 2.1 to 2.6 µB on Fe and 6.5 µB for each formula unit, which came lowest from 10 collinear starts in VASP's r²SCAN before it was relaxed, by 89 meV for each magnetic atom; longer and non-collinear orders weren't tried, and the real crystal's may differ", "in our DFT code's spheres, which differ from VASP's, its magnetic atoms nearest the interface have 2.2 to 2.7 µB on Fe, against 2.7 to 3.1 µB on Fe at the bare face; inside the slab they have 2.1 µB on Fe", "with spins started as in the bulk, the joined cell has 108.5 µB, and its parts 112.7"], "moments_of_the_structures_atoms_bohr_magnetons": [0.0, 0.0, 0.0, -0.0, 0.0, 0.0, 0.0, 0.0, 0.0, 0.0, 0.0, 0.0, 0.0, 0.0, 0.0, 0.0, 0.0, 0.0, -0.0, 0.0, 0.0, 0.0, -0.0, -0.0, -0.0, 0.0, 0.03, 0.0, -0.0, -0.0, -0.0, 0.0, 0.01, 0.0, -0.0, 0.01, -0.02, -0.09, -0.0, -0.0, -0.01, 0.01, -0.15, 2.35, 2.69, 2.15, -0.09, 2.16, 2.66, 2.09, -0.09, 2.2, 2.63, 1.98, -0.08, 2.43, 2.79, 2.54, -0.15, 2.35, 2.7, 2.15, -0.09, 2.16, 2.65, 2.13, -0.09, 2.03, 2.67, 2.35, -0.08, 2.41, 2.73, 2.19, -0.15, 2.35, 2.69, 2.15, -0.09, 2.15, 2.66, 2.09, -0.09, 2.27, 2.63, 2.25, -0.09, 2.32, 2.74, 2.61, -0.15, 2.36, 2.69, 2.14, -0.09, 2.16, 2.64, 2.1, -0.09, 1.99, 2.62, 2.11, -0.08, 2.29, 2.64, 2.16], "structure": {"cell_A": [[6.861, 0.0, 0.0], [0.0, 8.016, 0.0], [0.0, 0.0, 50.4]], "symbols": "Te Te Ga Ga Te Te Te Te Te Ga Ga Te Te Te Te Te Ga Ga Te Te Te Te Te Ga Ga Te Te Te Te Te Ga Ga Te Te Te Te Te Ga Ga Te Te Te Si Fe Fe Fe Si Fe Fe Fe Si Fe Fe Fe Si Fe Fe Fe Si Fe Fe Fe Si Fe Fe Fe Si Fe Fe Fe Si Fe Fe Fe Si Fe Fe Fe Si Fe Fe Fe Si Fe Fe Fe Si Fe Fe Fe Si Fe Fe Fe Si Fe Fe Fe Si Fe Fe Fe Si Fe Fe Fe", "substrate_atoms": 42, "positions_from_the_learned_potential_A": [[3.43, 1.29, 7.42], [6.86, 6.47, 7.33], [1.67, 7.83, 8.74], [5.19, 7.83, 8.74], [3.43, 3.82, 9.02], [6.86, 1.38, 10.13], [3.43, 6.61, 10.34], [6.86, 5.33, 11.29], [3.43, 2.45, 11.43], [5.15, 4.01, 12.78], [1.72, 4.01, 12.78], [0.0, 0.0, 12.78], [3.43, 5.49, 14.14], [0.0, 2.64, 14.26], [3.43, 1.36, 15.3], [0.0, 6.53, 15.42], [1.72, 0.0, 16.79], [5.15, 0.0, 16.79], [3.43, 4.01, 16.79], [0.0, 1.48, 18.15], [3.43, 6.65, 18.27], [0.0, 5.37, 19.31], [3.43, 2.52, 19.43], [5.15, 4.01, 20.79], [1.72, 4.01, 20.79], [0.0, 0.0, 20.79], [3.43, 5.49, 22.16], [0.0, 2.64, 22.28], [3.43, 1.36, 23.32], [0.0, 6.53, 23.44], [1.72, 0.0, 24.8], [5.15, 0.0, 24.8], [3.43, 4.01, 24.8], [0.08, 1.14, 26.46], [3.43, 6.67, 26.32], [6.56, 4.85, 27.94], [3.82, 2.7, 27.97], [4.68, 4.28, 30.12], [1.55, 3.4, 26.73], [4.78, 0.13, 29.84], [1.4, 6.37, 29.86], [1.24, 2.19, 29.92], [3.6, 2.23, 43.07], [4.75, 0.23, 42.26], [2.46, 0.23, 41.46], [3.6, 2.23, 40.65], [4.75, 0.23, 39.84], [2.46, 0.23, 39.04], [3.6, 2.23, 38.23], [4.75, 0.23, 37.43], [2.46, 0.23, 36.62], [3.6, 2.23, 35.82], [4.75, 0.23, 35.01], [2.46, 0.23, 34.21], [3.6, 2.23, 33.4], [4.75, 0.23, 32.6], [2.46, 0.23, 31.79], [3.6, 2.23, 30.99], [3.6, 6.24, 43.07], [4.75, 4.23, 42.26], [2.46, 4.23, 41.46], [3.6, 6.24, 40.65], [4.75, 4.23, 39.84], [2.46, 4.23, 39.04], [3.6, 6.24, 38.23], [4.75, 4.23, 37.43], [2.46, 4.23, 36.62], [3.6, 6.24, 35.82], [4.75, 4.23, 35.01], [2.46, 4.23, 34.21], [3.6, 6.24, 33.4], [4.75, 4.23, 32.6], [2.46, 4.23, 31.79], [3.6, 6.24, 30.99], [0.17, 4.23, 43.07], [1.32, 2.23, 42.26], [5.89, 2.23, 41.46], [0.17, 4.23, 40.65], [1.32, 2.23, 39.84], [5.89, 2.23, 39.04], [0.17, 4.23, 38.23], [1.32, 2.23, 37.43], [5.89, 2.23, 36.62], [0.17, 4.23, 35.82], [1.32, 2.23, 35.01], [5.89, 2.23, 34.21], [0.17, 4.23, 33.4], [1.32, 2.23, 32.6], [5.89, 2.23, 31.79], [0.17, 4.23, 30.99], [0.17, 0.23, 43.07], [1.32, 6.24, 42.26], [5.89, 6.24, 41.46], [0.17, 0.23, 40.65], [1.32, 6.24, 39.84], [5.89, 6.24, 39.04], [0.17, 0.23, 38.23], [1.32, 6.24, 37.43], [5.89, 6.24, 36.62], [0.17, 0.23, 35.82], [1.32, 6.24, 35.01], [5.89, 6.24, 34.21], [0.17, 0.23, 33.4], [1.32, 6.24, 32.6], [5.89, 6.24, 31.79], [0.17, 0.23, 30.99]], "relaxed_positions_A": [[3.43, 1.29, 7.42], [6.86, 6.47, 7.33], [1.67, 7.83, 8.74], [5.19, 7.83, 8.74], [3.43, 3.82, 9.02], [6.86, 1.38, 10.13], [3.43, 6.61, 10.34], [6.86, 5.33, 11.29], [3.43, 2.45, 11.43], [5.15, 4.01, 12.78], [1.72, 4.01, 12.78], [0.0, 0.0, 12.78], [3.43, 5.49, 14.14], [0.0, 2.64, 14.26], [3.43, 1.36, 15.3], [0.0, 6.53, 15.42], [1.72, 0.0, 16.79], [5.15, 0.0, 16.79], [3.43, 4.01, 16.79], [0.0, 1.48, 18.15], [3.43, 6.65, 18.27], [0.0, 5.37, 19.31], [3.43, 2.52, 19.43], [5.15, 4.01, 20.79], [1.72, 4.01, 20.79], [0.0, 0.0, 20.79], [3.43, 5.49, 22.16], [0.0, 2.64, 22.28], [3.43, 1.36, 23.32], [0.0, 6.53, 23.44], [1.72, 0.0, 24.8], [5.15, 0.0, 24.8], [3.43, 4.01, 24.8], [0.05, 1.15, 26.43], [3.42, 6.64, 26.29], [6.56, 5.23, 27.51], [3.61, 2.76, 27.56], [4.6, 4.24, 29.98], [1.3, 3.51, 26.61], [4.87, 0.1, 29.92], [1.52, 6.38, 29.98], [1.2, 2.17, 29.95], [3.73, 2.26, 43.12], [4.88, 0.26, 42.31], [2.59, 0.26, 41.51], [3.73, 2.26, 40.7], [4.88, 0.26, 39.9], [2.59, 0.26, 39.09], [3.73, 2.26, 38.28], [4.88, 0.26, 37.48], [2.59, 0.26, 36.67], [3.71, 2.27, 35.83], [4.89, 0.26, 35.07], [2.61, 0.27, 34.27], [3.65, 2.25, 33.38], [4.93, 0.28, 32.61], [2.61, 0.23, 31.88], [3.62, 2.19, 30.85], [3.73, 6.27, 43.12], [4.88, 4.27, 42.31], [2.59, 4.27, 41.51], [3.73, 6.27, 40.7], [4.88, 4.27, 39.9], [2.59, 4.27, 39.09], [3.73, 6.27, 38.28], [4.88, 4.27, 37.48], [2.59, 4.27, 36.67], [3.73, 6.27, 35.88], [4.82, 4.27, 35.05], [2.5, 4.25, 34.17], [3.71, 6.32, 33.53], [4.7, 4.29, 32.59], [2.4, 4.17, 31.66], [3.76, 6.15, 31.17], [0.3, 4.27, 43.12], [1.45, 2.26, 42.31], [6.02, 2.26, 41.51], [0.3, 4.27, 40.7], [1.45, 2.26, 39.9], [6.02, 2.26, 39.09], [0.3, 4.27, 38.28], [1.45, 2.26, 37.48], [6.02, 2.26, 36.67], [0.28, 4.26, 35.82], [1.4, 2.25, 35.05], [5.95, 2.28, 34.2], [0.18, 4.25, 33.32], [1.32, 2.21, 32.6], [5.87, 2.37, 31.7], [0.08, 4.34, 30.68], [0.3, 0.26, 43.12], [1.45, 6.27, 42.31], [6.02, 6.27, 41.51], [0.3, 0.26, 40.7], [1.45, 6.27, 39.9], [6.02, 6.27, 39.09], [0.3, 0.26, 38.28], [1.45, 6.27, 37.48], [6.02, 6.27, 36.67], [0.3, 0.26, 35.91], [1.44, 6.28, 35.08], [6.01, 6.24, 34.26], [0.33, 0.22, 33.6], [1.43, 6.23, 32.64], [6.02, 6.19, 31.88], [0.23, 0.22, 31.31]], "largest_force_eV_per_A": 0.056}, "notes_on_the_results": {"warnings": ["The joined cell has rearranged, moving an atom of Ga in Ga₂Te₅ by 2.3 Å, and another search could end elsewhere.", "The crystals have begun to react or mix, and the values include that. These atoms have lost at least half of their shortest bonds to their own crystal, and are bonded to the other: 1 Ga of Ga₂Te₅ (from Te to Fe) and 2 Te of Ga₂Te₅ (from Ga to Fe)."]}, "run_times": ["structure search with the learned potential PET-MAD and D3 (106 atoms): 211 s on 16 vCPUs (AMD EPYC).", "r²SCAN+rVV10 potentials and edges of a bulk crystal in our DFT code (7 atoms): 7 s on 16 vCPUs (Intel Xeon).", "HSE06 band edges of a bulk crystal in our DFT code (7 atoms): 8 s on 16 vCPUs (AMD EPYC).", "r²SCAN+rVV10 relaxation of a slab in our DFT code, 6 runs (42 to 106 atoms): 41 to 2,448 s each on 16 vCPUs (AMD EPYC, Intel Xeon).", "r²SCAN+rVV10 single point of a slab in our DFT code, 2 runs (106 atoms): 336 to 577 s each on 60 vCPUs (AMD EPYC, Intel Xeon).", "r²SCAN+rVV10 single point of a slab in our DFT code, 3 runs (42 to 64 atoms): 142 to 275 s each on 16 vCPUs (AMD EPYC, Intel Xeon)."]}